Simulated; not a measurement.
{"series": "Adsorption of the hydrides of C, N, O and F on bare rutile GeO₂(110)", "what_changes": "the element", "about": "These values are gathered from the members' own records, and the series may have further members that aren't given here. A pair of members is compared in the methods that have both. The methods disagree on it if two put it in opposite orders, each by more than any stated margin, and it's otherwise too close to tell if one is within that margin. Signs are counted likewise. A percentage is null where the mean size is within the margin. Agreement between methods doesn't show that they're right.", "quantities": [{"quantity": "adsorption energy, in eV", "methods_and_checks": ["Plane-wave PAW DFT, with one adsorbate in a periodic slab's cell. A learned potential proposed the poses, r²SCAN+rVV10 relaxed the best, and the other functionals took its lowest structure, which they relaxed again on metals and left as it was elsewhere, so another form may be lower in them. Each value is for the lowest structure found in which the adsorbate stays whole, counted from the clean slab and the free adsorbate, and is negative for binding. A member that reacted in every start, or in effect in its lowest structure, is missing. Reactions weren't searched for and no barrier was calculated, so a member with no remark on a lower product may be only metastable too. Members can also differ in their cell, as each one's coverage shows, and unlike surfaces in their slab's thickness and in how fully they're ended."], "members": [{"member": "CH4", "note": "0.9 per nm²; no bond to the surface", "r²SCAN+rVV10": -0.3, "rev-vdW-DF2": -0.23, "RPBE-D3": -0.23, "HSE06-D3": -0.3, "ωB97M-V": -0.33}, {"member": "NH3", "note": "0.9 per nm²; N bonded to the surface's Ge at 2.03 Å, hydrogen-bonded", "r²SCAN+rVV10": -1.95, "rev-vdW-DF2": -1.73, "RPBE-D3": -1.59, "HSE06-D3": -1.92, "ωB97M-V": -1.96}, {"member": "H2O", "note": "0.9 per nm²; O bonded to the surface's Ge at 2.01 Å, hydrogen-bonded", "r²SCAN+rVV10": -1.44, "rev-vdW-DF2": -1.23, "RPBE-D3": -1.02, "HSE06-D3": -1.34, "ωB97M-V": -1.4}], "agreement": {"margin": 0.05, "all methods": {"on_each_member's_sign": {"agree": 3, "disagree": 0}, "on_each_pair's_order": {"agree": 3, "disagree": 0}}, "rev-vdW-DF2 against r²SCAN+rVV10": {"on_each_member's_sign": {"agree": 3, "disagree": 0}, "on_each_pair's_order": {"agree": 3, "disagree": 0}, "mean_difference": 0.167, "mean_absolute_difference_as_percent_of_the_mean_size": 13.6, "mean_absolute_difference_in_changes_between_members_as_percent_of_their_mean_size": 9.1}, "RPBE-D3 against r²SCAN+rVV10": {"on_each_member's_sign": {"agree": 3, "disagree": 0}, "on_each_pair's_order": {"agree": 3, "disagree": 0}, "mean_difference": 0.283, "mean_absolute_difference_as_percent_of_the_mean_size": 23.0, "mean_absolute_difference_in_changes_between_members_as_percent_of_their_mean_size": 21.2}, "HSE06-D3 against r²SCAN+rVV10": {"on_each_member's_sign": {"agree": 3, "disagree": 0}, "on_each_pair's_order": {"agree": 3, "disagree": 0}, "mean_difference": 0.0433, "mean_absolute_difference_as_percent_of_the_mean_size": 3.5, "mean_absolute_difference_in_changes_between_members_as_percent_of_their_mean_size": 6.1}, "ωB97M-V against r²SCAN+rVV10": {"on_each_member's_sign": {"agree": 3, "disagree": 0}, "on_each_pair's_order": {"agree": 3, "disagree": 0}, "mean_difference": 0.0, "mean_absolute_difference_as_percent_of_the_mean_size": 2.2, "mean_absolute_difference_in_changes_between_members_as_percent_of_their_mean_size": 4.2}}}]}